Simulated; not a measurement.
{"formula": "Nb2AsS10", "space_group": "P2_12_12", "property": "effective masses", "method": {"name": "r²SCAN+rVV10 without spin–orbit coupling or phonons, as the bare bands' conductivity masses, averaged over each edge's carriers at 300 K", "program": "The DFT code and BoltzTraP2 26.3.1", "known_error": "We have no test on bands as narrow as its holes', whose masses depend strongly on the functional, and whose real carriers often hop as small polarons, while in our tests the electrons' masses of 12 semiconductors were 8% off HSE06's."}, "notes": ["The layers lie in the ab plane.", "A carrier's mass is the harmonic mean over directions.", "The distance to the next band is the least at one k-point, among the states within 0.1 eV of the edge.", "Values are capped at 50 mₑ. A heavier mass is only rough, and the interpolation's noise can make it far too light.", "Coordinates of k are in the reciprocal axes of the conventional cell.", "The remaining notes are on the crystal's structure and ground state.", "The gap in r²SCAN+rVV10 is typically 20 to 30% too narrow, by our tests."], "values": {"electron_mass_mₑ": 1.1, "electron_masses_by_direction_mₑ": {"along a": 0.78, "along c": 0.99, "along b": 1.9}, "electron_mass_within_layers_mₑ": 1.1, "electron_density_of_states_mass_mₑ": 1.1, "effective_density_of_conduction_states_at_300_K_per_cm3": 2.8e+19, "conduction_bottom_at": "Γ", "distance_to_the_next_conduction_band_eV": 0.0, "hole_mass_mₑ": 3.0, "hole_masses_by_direction_mₑ": {"along b": 1.5, "along a": 3.2, "along c": "over 50"}, "hole_mass_within_layers_mₑ": 2.1, "hole_density_of_states_mass_mₑ": 5.9, "effective_density_of_valence_states_at_300_K_per_cm3": 3.6e+20, "valence_top_at": "near k = (0.44, 0, 0)", "distance_to_the_next_valence_band_eV": 0.0}, "structure": {"cell": {"a": 13.065, "b": 14.079, "c": 7.203}, "sites": [["Nb", "4c", 0.0834, 0.2458, 0.434], ["Nb", "4c", 0.2092, 0.7484, 0.4346], ["As", "4c", 0.0598, 0.6549, 0.1092], ["S", "4c", 0.0604, 0.6205, 0.4045], ["S", "4c", 0.0655, 0.874, 0.3892], ["S", "4c", 0.0639, 0.8114, 0.6451], ["S", "4c", 0.0716, 0.5283, 0.9149], ["S", "4c", 0.0777, 0.2647, 0.0735], ["S", "4c", 0.1516, 0.3566, 0.6719], ["S", "4c", 0.1713, 0.11, 0.5917], ["S", "4c", 0.2001, 0.7311, 0.0725], ["S", "4c", 0.2013, 0.3842, 0.41], ["S", "4c", 0.222, 0.1346, 0.3292]], "relaxed_in": "r²SCAN+rVV10", "starting_structure": "a guess, made by putting other elements into another crystal's structure, and relaxing or resizing it with learned potentials"}, "ground_state": {"method": "r²SCAN+rVV10", "program": "dft", "energy_above_hull_meV_per_atom": 37, "magnetic_order": "none"}, "notes_on_the_results": {"notes": ["Holes, whose edge lies at a point near k = (0.44, 0, 0): 1.52 mₑ along b, 3.20 along a and 57 along c, with a harmonic mean of 3.03. Within the layers the mass runs from 1.52 mₑ along b to 3.20 along a, with a harmonic mean of 2.06. Their density-of-states mass, with all bands and valleys, is 5.93 mₑ. At the edge's own wavevector, the next band lies 0.01 eV lower. Among the states within 0.1 eV of the edge, that vertical distance falls to zero."]}, "run_times": {"this_property": ["r²SCAN+rVV10 single point with band energies, 7 runs (52 atoms, 8 k-points): from 23 s (bands at 1 k-point) to 11 min (bands at 320 k-points) on 16 vCPUs (Intel Xeon), summing to 33 min.", "BoltzTraP2, band interpolation and Boltzmann transport (52 atoms, 8 bands, 411 irreducible k-points): 7 s on 4 vCPUs (Intel Xeon).", "Together these used 8.9 vCPU-hours."]}}